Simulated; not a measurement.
{"material": "Cmce LaOS(201) on P-31m BaSb₂O₆(11-20)", "family": "junctions of semiconductors and insulators", "design": {"substrate": "BaSb2O6", "film": "LaOS", "fit": 1}, "method": "One abrupt interface between two stoichiometric slabs in vacuum, at 0 K, with the film strained to the substrate. Indices are on the axes of each space group's standard setting. Each crystal was relaxed beforehand in r²SCAN+rVV10 in VASP. The learned potential PET-MAD ranked its faces and endings, and with D3 chose the arrangement, and but for magnetic metals and some other magnets set the film's thinning and inner displacements and each slab's far face, which DFT holds as they are. r²SCAN+rVV10 in our DFT code (PAW, 480 eV, dipole correction) relaxed up to 6 Å on each side of the interface, and the same atoms of each slab alone, for up to three pairs of endings. The values are those of the pair with the highest work of separation less the cost of its two cuts, which is the potential's less what the bare slabs gain in DFT. Band edges are those of the unstrained bulk crystals in HSE06, plus any spin–orbit shift from r²SCAN in VASP, lined up by the atoms' potentials in each slab's middle, and followed to the interface along any field there.", "check_against_measurements": {"summary": "The valence offsets were compared with published measurements on 103 pairs, whatever face was measured, and the conduction offsets on 40, many of them derived from measured gaps. They were 0.91 and 0.93 eV off (root mean square). Half of the valence offsets were within 0.38 eV, but 19 missed by over 1 eV, and the worst by 3.9 eV. Sorted afterwards, those with a face that is said to be made neutral by a partly filled plane, or with a warning of a field, did no better than predicting no change, and those with a gap of over 6 eV were about 1.2 eV off. The work and the dipole are unchecked. About a fifth of the library was added after this comparison: most of its magnets, ordered alloys and semimetals, every crystal of over 24 atoms, and those with Pr, Nd or a noble gas.", "properties": {"valence offset": {"bar": "missed, with a mean error in a change of 0.92 eV, against a bar of 0.35 and 1.76 for predicting no change", "least_change_taken_as_resolved": "0.95 eV"}, "conduction offset": {"bar": "missed, with a mean error in a change of 0.70 eV, against a bar of 0.35 and 1.42 for predicting no change", "least_change_taken_as_resolved": "0.95 eV"}}}, "known_limit": "Our DFT code often warns that a k-mesh, which is shifted off Γ, lacks the crystal's symmetry. For 107 bulk crystals with that warning, the HSE06 gaps were within 0.1 eV of VASP's. Its effect on the slabs is untested.", "warnings": ["Nothing tests how far the two crystals would react in time, or whether this interface could be grown. Other faces, endings or oxygen contents can give very different values."], "caution": "Some of these results are doubtful; see the notes after them.", "substrate": {"formula": "BaSb2O6", "space_group": "P-31m", "lattice_lengths_A": [5.313, 5.313, 5.758], "face": "(11-20)", "cells_in_the_ending": 1, "outer_planes_before_relaxing": "O₂, O at 0.4 Å, BaSb₂ at 1.0 Å, O at 1.6 Å", "on_the_relaxed_bare_face": "each element's outermost atom lies at a depth of 0.0 Å for O, 1.0 Å for Ba and 1.1 Å for Sb", "hse06_gap_eV": 4.87, "r2scan_rvv10_gap_without_spin_orbit_coupling_eV": 3.77, "spin_orbit_coupling_included": true, "bare_ionisation_energy_eV": 8.59, "bare_electron_affinity_eV": 3.73}, "film": {"formula": "LaOS", "space_group": "Cmce", "lattice_lengths_A": [13.189, 5.927, 5.923], "face": "(201)", "cells_in_the_ending": 1, "outer_planes_before_relaxing": "O, LaS at 0.4 Å, LaS at 1.8 Å, O₂ at 2.2 Å (the cut goes through a plane of O₂, and leaves it partly filled, with O)", "on_the_relaxed_bare_face": "each element's outermost atom lies at a depth of 0.0 Å for S, 0.2 Å for O and 0.5 Å for La", "note": "The lattice lengths are the unstrained crystal's, and the bare levels the strained film's.", "hse06_gap_eV": 2.51, "r2scan_rvv10_gap_without_spin_orbit_coupling_eV": 1.82, "spin_orbit_coupling_included": true, "bare_ionisation_energy_eV": 4.67, "bare_electron_affinity_eV": 2.16}, "fit": "2 cells of LaOS(201) on 2 of BaSb₂O₆(11-20), with [010] along [0001], in 106.0 Å² and 234 atoms; the film is strained by +3.8% and −2.9% in the plane and −0.8% along its normal", "values": {"valence_offset_eV": 2.98, "conduction_offset_eV": 0.63, "work_of_separation_J_per_m2": 1.64, "shortest_distance_across_A": 1.98, "interface_dipole_eV": -0.94, "alignment": "staggered (type II), with the lower conduction edge in BaSb₂O₆ and the higher valence edge in LaOS"}, "standard_errors": {}, "definitions": {"valence_offset_eV": "The film's valence edge less the substrate's.", "conduction_offset_eV": "The film's conduction edge less the substrate's.", "work_of_separation_J_per_m2": "The energy to part the interface into two relaxed slabs, with the film still strained.", "shortest_distance_across_A": "The shortest distance between an atom of the substrate and one of the film.", "interface_dipole_eV": "How far joining raises the film's levels against the substrate's, from where a common vacuum level puts them."}, "search": ["the learned potential PET-MAD, with D3's dispersion, relaxed 32 placings, and has a work of separation of 1.63 J/m² for this one", "BaSb₂O₆ ends, before relaxing and in one cell of its face, in O₂, O at 0.4 Å, BaSb₂ at 1.0 Å, O at 1.6 Å", "LaOS ends, before relaxing and in one cell of its face, in O, LaS at 0.4 Å, LaS at 1.8 Å, O₂ at 2.2 Å (the cut goes through a plane of O₂, and leaves it partly filled, with O)"], "other_endings": [], "bonding": "shortest distance across 1.98 Å (O–Sb, the film's atom first); contacts within 1.17 times their covalent radii and 0.7 Å of both atoms' shortest: O–Sb 1.9 per nm² at 1.98–2.00 Å, La–O 9.4 per nm² at 2.25–2.78 Å, S–Sb 1.9 per nm² at 2.59–2.82 Å, O–Ba 0.9 per nm² at 2.68 Å, S–Ba 1.9 per nm² at 3.11–3.30 Å", "structure": {"cell_A": [[5.758, 0.0, 0.0], [0.0, 18.406, 0.0], [0.0, 0.0, 51.2]], "symbols": "O O O Ba Sb Sb O O O O O O Ba Sb Sb O O O O O O Ba Sb Sb O O O O O O Ba Sb Sb O O O O O O Ba Sb Sb O O O O O O Ba Sb Sb O O O O O O Ba Sb Sb O O O O O O Ba Sb Sb O O O O O O Ba Sb Sb O O O O O O Ba Sb Sb O O O O O O Ba Sb Sb O O O O O O Ba Sb Sb O O O O O O Ba Sb Sb O O O O O O Ba Sb Sb O O O O La S S La O O La S S La O O La S S La O O La S S La O O La S S La O O La S S La O O La S S La O O La S S La O O La S S La O O La S S La O O La S S La O O La S S La O O La S S La O O La S S La O O La S S La O O La S S La O O La S S La O O La S S La O", "substrate_atoms": 126, "positions_from_the_learned_potential_A": [[3.98, 1.76, 6.56], [3.97, 7.44, 6.56], [4.52, 4.6, 7.38], [5.62, 9.2, 7.59], [3.29, 6.14, 7.69], [3.29, 3.06, 7.69], [2.01, 4.6, 7.76], [1.86, 7.27, 8.62], [1.86, 1.93, 8.62], [4.15, 6.41, 9.43], [4.15, 2.8, 9.43], [3.99, 9.2, 9.68], [0.18, 4.6, 10.1], [2.88, 1.54, 10.32], [2.88, 7.66, 10.31], [1.72, 9.2, 10.85], [1.75, 2.83, 11.34], [1.75, 6.38, 11.34], [4.0, 1.77, 11.96], [4.0, 7.43, 11.96], [4.0, 4.6, 12.37], [0.0, 9.2, 12.98], [2.88, 6.14, 12.98], [2.88, 3.07, 12.98], [1.76, 4.6, 13.59], [1.76, 7.43, 14.0], [1.76, 1.77, 14.0], [4.0, 6.37, 14.62], [4.0, 2.83, 14.62], [4.0, 9.2, 15.02], [0.0, 4.6, 15.64], [2.88, 1.53, 15.64], [2.88, 7.67, 15.64], [1.76, 9.2, 16.25], [1.76, 2.83, 16.66], [1.76, 6.37, 16.66], [4.0, 1.77, 17.27], [4.0, 7.43, 17.27], [4.0, 4.6, 17.68], [0.0, 9.2, 18.29], [2.88, 6.14, 18.29], [2.88, 3.07, 18.29], [1.76, 4.6, 18.91], [1.72, 7.36, 19.39], [1.73, 1.85, 19.4], [4.03, 6.37, 19.92], [4.06, 2.79, 19.89], [3.92, 9.23, 20.24], [0.14, 4.58, 20.82], [2.94, 1.54, 20.97], [2.92, 7.66, 20.97], [1.77, 9.17, 21.65], [2.15, 2.97, 22.09], [2.0, 6.31, 22.13], [4.34, 1.67, 22.46], [4.16, 7.63, 22.53], [4.48, 4.73, 22.96], [5.26, 18.24, 24.13], [3.31, 6.25, 23.66], [3.51, 3.06, 23.59], [2.46, 4.51, 24.35], [2.07, 7.02, 24.95], [4.74, 2.99, 25.09], [3.98, 10.97, 6.56], [3.97, 16.64, 6.56], [4.52, 13.8, 7.38], [5.62, 18.4, 7.59], [3.29, 15.34, 7.69], [3.29, 12.27, 7.69], [2.01, 13.8, 7.76], [1.86, 16.47, 8.62], [1.86, 11.14, 8.62], [4.15, 15.61, 9.43], [4.15, 12.0, 9.43], [3.99, 0.0, 9.68], [0.18, 13.8, 10.1], [2.88, 10.74, 10.32], [2.88, 16.87, 10.31], [1.72, 18.41, 10.85], [1.75, 12.03, 11.34], [1.75, 15.58, 11.34], [4.0, 10.97, 11.96], [4.0, 16.64, 11.96], [4.0, 13.8, 12.37], [0.0, 18.41, 12.98], [2.88, 15.34, 12.98], [2.88, 12.27, 12.98], [1.76, 13.8, 13.59], [1.76, 16.64, 14.0], [1.76, 10.97, 14.0], [4.0, 15.57, 14.62], [4.0, 12.04, 14.62], [4.0, 18.41, 15.02], [0.0, 13.8, 15.64], [2.88, 10.74, 15.64], [2.88, 16.87, 15.64], [1.76, 18.41, 16.25], [1.76, 12.04, 16.66], [1.76, 15.57, 16.66], [4.0, 10.97, 17.27], [4.0, 16.64, 17.27], [4.0, 13.8, 17.68], [0.0, 18.41, 18.29], [2.88, 15.34, 18.29], [2.88, 12.27, 18.29], [1.76, 13.8, 18.91], [1.68, 16.61, 19.31], [1.72, 11.0, 19.34], [3.89, 15.55, 20.01], [3.97, 12.04, 19.95], [3.91, 18.35, 20.28], [5.69, 13.75, 20.87], [2.84, 10.73, 20.97], [2.74, 16.89, 20.97], [1.75, 0.07, 21.66], [1.73, 12.06, 21.97], [1.52, 15.6, 21.98], [3.94, 10.96, 22.64], [3.73, 16.62, 22.66], [3.84, 13.83, 23.31], [0.34, 8.98, 23.96], [2.47, 15.43, 23.7], [2.72, 12.16, 23.68], [1.55, 13.74, 24.27], [3.63, 16.0, 25.19], [1.61, 11.15, 24.83], [3.15, 16.71, 44.64], [1.58, 18.15, 44.29], [0.83, 2.55, 44.36], [5.01, 12.88, 43.14], [4.19, 16.19, 42.81], [2.89, 18.31, 42.45], [0.02, 18.01, 42.62], [4.41, 1.78, 42.23], [2.25, 14.03, 41.95], [0.72, 15.07, 40.92], [1.49, 18.3, 40.58], [2.97, 1.82, 40.32], [0.08, 1.78, 40.38], [4.38, 12.94, 40.07], [3.61, 16.13, 39.8], [5.08, 17.2, 38.73], [4.36, 1.93, 38.45], [0.03, 13.06, 38.16], [2.89, 13.06, 38.16], [1.48, 14.99, 37.86], [2.2, 18.13, 37.59], [0.76, 0.85, 36.54], [4.36, 13.19, 36.27], [0.06, 15.12, 35.98], [2.95, 15.12, 35.98], [4.36, 17.04, 35.68], [3.64, 1.78, 35.4], [5.08, 2.91, 34.36], [1.48, 15.25, 34.08], [0.03, 17.17, 33.79], [2.89, 17.17, 33.79], [1.48, 0.69, 33.49], [5.08, 13.04, 33.22], [3.64, 14.17, 32.17], [4.36, 17.3, 31.9], [0.06, 0.82, 31.61], [2.95, 0.82, 31.6], [4.36, 2.75, 31.31], [0.76, 15.1, 31.03], [2.31, 16.14, 30.04], [1.46, 0.97, 29.7], [5.64, 2.78, 29.35], [2.74, 2.94, 29.56], [4.54, 13.92, 29.14], [5.2, 17.18, 28.71], [3.74, 18.4, 27.78], [4.0, 3.03, 27.52], [3.33, 14.07, 27.2], [0.53, 14.19, 27.41], [2.11, 16.01, 27.07], [2.22, 1.18, 24.84], [1.38, 1.86, 26.63], [5.15, 14.28, 25.42], [0.99, 16.18, 24.84], [0.27, 7.5, 44.64], [4.46, 8.94, 44.29], [3.71, 11.76, 44.36], [2.13, 3.68, 43.14], [1.31, 6.99, 42.81], [0.01, 9.11, 42.45], [2.9, 8.81, 42.62], [1.53, 10.98, 42.23], [5.13, 4.83, 41.95], [3.6, 5.87, 40.92], [4.37, 9.1, 40.58], [0.09, 11.02, 40.32], [2.96, 10.98, 40.38], [1.5, 3.73, 40.07], [0.73, 6.92, 39.8], [2.2, 8.0, 38.73], [1.48, 11.14, 38.45], [2.91, 3.86, 38.16], [0.01, 3.86, 38.16], [4.36, 5.79, 37.86], [5.08, 8.93, 37.59], [3.64, 10.06, 36.54], [1.48, 3.99, 36.27], [2.94, 5.91, 35.98], [0.07, 5.91, 35.98], [1.48, 7.84, 35.68], [0.76, 10.99, 35.4], [2.2, 12.11, 34.36], [4.36, 6.04, 34.08], [2.91, 7.97, 33.79], [0.01, 7.97, 33.79], [4.36, 9.9, 33.49], [2.2, 3.84, 33.22], [0.76, 4.96, 32.17], [1.48, 8.1, 31.9], [2.94, 10.02, 31.61], [0.07, 10.02, 31.6], [1.48, 11.95, 31.31], [3.64, 5.89, 31.03], [5.01, 7.1, 29.99], [4.39, 10.15, 29.69], [2.98, 12.09, 29.41], [0.13, 12.0, 29.35], [1.16, 4.81, 29.19], [1.98, 8.24, 28.9], [0.45, 8.97, 27.64], [1.68, 12.08, 27.43], [5.25, 5.04, 27.5], [2.41, 4.98, 27.31], [3.71, 6.87, 27.07], [3.53, 9.97, 26.73], [4.58, 11.39, 25.65], [0.55, 4.92, 25.45], [4.75, 6.62, 24.97]], "relaxed_positions_A": [[3.98, 1.76, 6.56], [3.97, 7.44, 6.56], [4.52, 4.6, 7.38], [5.62, 9.2, 7.59], [3.29, 6.14, 7.69], [3.29, 3.06, 7.69], [2.01, 4.6, 7.76], [1.86, 7.27, 8.62], [1.86, 1.93, 8.62], [4.15, 6.41, 9.43], [4.15, 2.8, 9.43], [3.99, 9.2, 9.68], [0.18, 4.6, 10.1], [2.88, 1.54, 10.32], [2.88, 7.66, 10.31], [1.72, 9.2, 10.85], [1.75, 2.83, 11.34], [1.75, 6.38, 11.34], [4.0, 1.77, 11.96], [4.0, 7.43, 11.96], [4.0, 4.6, 12.37], [0.0, 9.2, 12.98], [2.88, 6.14, 12.98], [2.88, 3.07, 12.98], [1.76, 4.6, 13.59], [1.76, 7.43, 14.0], [1.76, 1.77, 14.0], [4.0, 6.37, 14.62], [4.0, 2.83, 14.62], [4.0, 9.2, 15.02], [0.0, 4.6, 15.64], [2.88, 1.53, 15.64], [2.88, 7.67, 15.64], [1.76, 9.2, 16.25], [1.76, 2.83, 16.66], [1.76, 6.37, 16.66], [4.0, 1.77, 17.27], [4.0, 7.43, 17.27], [4.0, 4.6, 17.68], [0.0, 9.2, 18.29], [2.88, 6.14, 18.29], [2.88, 3.07, 18.29], [1.76, 4.6, 18.91], [1.74, 7.38, 19.37], [1.75, 1.84, 19.37], [4.04, 6.37, 19.9], [4.08, 2.78, 19.86], [3.92, 9.23, 20.23], [0.14, 4.54, 20.83], [2.96, 1.52, 20.94], [2.93, 7.67, 20.95], [1.76, 9.15, 21.62], [2.17, 2.99, 22.01], [2.02, 6.31, 22.08], [4.3, 1.63, 22.48], [4.18, 7.61, 22.51], [4.5, 4.69, 22.99], [4.96, 18.24, 24.38], [3.31, 6.23, 23.63], [3.46, 3.05, 23.57], [2.41, 4.53, 24.26], [2.09, 7.03, 24.91], [4.6, 2.93, 25.12], [3.98, 10.97, 6.56], [3.97, 16.64, 6.56], [4.52, 13.8, 7.38], [5.62, 18.4, 7.59], [3.29, 15.34, 7.69], [3.29, 12.27, 7.69], [2.01, 13.8, 7.76], [1.86, 16.47, 8.62], [1.86, 11.14, 8.62], [4.15, 15.61, 9.43], [4.15, 12.0, 9.43], [3.99, 0.0, 9.68], [0.18, 13.8, 10.1], [2.88, 10.74, 10.32], [2.88, 16.87, 10.31], [1.72, 18.41, 10.85], [1.75, 12.03, 11.34], [1.75, 15.58, 11.34], [4.0, 10.97, 11.96], [4.0, 16.64, 11.96], [4.0, 13.8, 12.37], [0.0, 18.41, 12.98], [2.88, 15.34, 12.98], [2.88, 12.27, 12.98], [1.76, 13.8, 13.59], [1.76, 16.64, 14.0], [1.76, 10.97, 14.0], [4.0, 15.57, 14.62], [4.0, 12.04, 14.62], [4.0, 18.41, 15.02], [0.0, 13.8, 15.64], [2.88, 10.74, 15.64], [2.88, 16.87, 15.64], [1.76, 18.41, 16.25], [1.76, 12.04, 16.66], [1.76, 15.57, 16.66], [4.0, 10.97, 17.27], [4.0, 16.64, 17.27], [4.0, 13.8, 17.68], [0.0, 18.41, 18.29], [2.88, 15.34, 18.29], [2.88, 12.27, 18.29], [1.76, 13.8, 18.91], [1.69, 16.63, 19.27], [1.72, 10.99, 19.31], [3.89, 15.55, 20.0], [3.96, 12.02, 19.93], [3.92, 18.34, 20.26], [5.65, 13.74, 20.91], [2.82, 10.72, 20.95], [2.73, 16.9, 20.95], [1.73, 0.09, 21.58], [1.66, 12.02, 21.94], [1.47, 15.62, 21.91], [3.89, 10.98, 22.61], [3.64, 16.65, 22.68], [3.72, 13.85, 23.25], [0.35, 8.95, 23.96], [2.34, 15.45, 23.66], [2.64, 12.17, 23.65], [1.41, 13.75, 24.16], [3.49, 15.97, 25.18], [1.54, 11.17, 24.8], [3.07, 16.69, 44.66], [1.5, 18.13, 44.3], [0.75, 2.54, 44.37], [4.93, 12.87, 43.16], [4.12, 16.18, 42.83], [2.81, 18.3, 42.47], [-0.06, 18.0, 42.63], [4.33, 1.76, 42.25], [2.17, 14.02, 41.97], [0.65, 15.06, 40.94], [1.41, 18.29, 40.6], [2.89, 1.8, 40.34], [0.0, 1.77, 40.4], [4.3, 12.92, 40.08], [3.53, 16.11, 39.81], [5.0, 17.19, 38.74], [4.28, 1.92, 38.47], [-0.05, 13.05, 38.18], [2.81, 13.05, 38.18], [1.4, 14.98, 37.88], [2.12, 18.12, 37.6], [0.68, 0.84, 36.56], [4.28, 13.18, 36.28], [-0.02, 15.1, 35.99], [2.87, 15.1, 35.99], [4.28, 17.03, 35.7], [3.56, 1.77, 35.41], [5.0, 2.89, 34.37], [1.4, 15.23, 34.1], [-0.05, 17.16, 33.81], [2.81, 17.16, 33.81], [1.4, 0.68, 33.51], [5.0, 13.03, 33.23], [3.56, 14.15, 32.19], [4.28, 17.29, 31.91], [-0.02, 0.81, 31.62], [2.87, 0.81, 31.62], [4.28, 2.73, 31.32], [0.68, 15.08, 31.04], [2.2, 16.12, 30.02], [1.38, 0.96, 29.71], [5.58, 2.78, 29.36], [2.66, 2.91, 29.55], [4.45, 13.89, 29.14], [5.09, 17.18, 28.6], [3.61, 18.4, 27.69], [3.95, 3.04, 27.55], [3.23, 14.02, 27.17], [0.41, 14.16, 27.36], [1.98, 15.95, 27.05], [1.95, 1.27, 24.69], [1.32, 1.88, 26.59], [5.02, 14.24, 25.39], [0.87, 16.19, 24.8], [0.19, 7.49, 44.66], [4.38, 8.93, 44.3], [3.63, 11.74, 44.37], [2.06, 3.67, 43.16], [1.24, 6.97, 42.83], [-0.07, 9.1, 42.47], [2.82, 8.8, 42.63], [1.46, 10.97, 42.25], [5.05, 4.81, 41.97], [3.52, 5.86, 40.94], [4.29, 9.09, 40.6], [0.01, 11.01, 40.34], [2.88, 10.97, 40.4], [1.42, 3.72, 40.08], [0.65, 6.91, 39.81], [2.12, 7.99, 38.74], [1.4, 11.12, 38.47], [2.83, 3.84, 38.18], [-0.07, 3.85, 38.18], [4.28, 5.77, 37.88], [5.0, 8.92, 37.6], [3.56, 10.04, 36.56], [1.41, 3.98, 36.28], [2.86, 5.9, 35.99], [-0.01, 5.9, 35.99], [1.41, 7.83, 35.7], [0.68, 10.97, 35.41], [2.12, 12.1, 34.37], [4.28, 6.03, 34.1], [2.83, 7.95, 33.81], [-0.07, 7.95, 33.81], [4.28, 9.88, 33.51], [2.12, 3.82, 33.23], [0.68, 4.95, 32.19], [1.41, 8.09, 31.91], [2.86, 10.01, 31.62], [-0.01, 10.01, 31.62], [1.41, 11.94, 31.32], [3.56, 5.88, 31.04], [4.92, 7.07, 30.0], [4.31, 10.13, 29.71], [2.9, 12.07, 29.41], [0.05, 11.99, 29.36], [1.11, 4.8, 29.19], [1.94, 8.22, 28.88], [0.39, 8.96, 27.64], [1.59, 12.06, 27.44], [5.22, 5.04, 27.46], [2.38, 4.97, 27.29], [3.68, 6.85, 27.04], [3.53, 9.98, 26.73], [4.54, 11.36, 25.57], [0.51, 4.85, 25.42], [4.76, 6.59, 24.94]], "largest_force_eV_per_A": 0.075}, "notes_on_the_results": {"warnings": ["LaOS's bare levels, and so the dipole, are those of its partly filled plane, and may be far from a real surface's. So may the line-up, where the crystals hardly bond.", "The joined cell has rearranged, moving an atom of O in BaSb₂O₆ by 3.1 Å and an atom of S in LaOS by 2.4 Å, and another search could end elsewhere.", "Alone, the slab of LaOS has rearranged, moving an atom of S by 1.4 Å. Its bare levels are that slab's, and the work is measured against it."]}, "run_times": ["structure search with the learned potential PET-MAD and D3 (234 atoms): 917 s on 16 vCPUs (AMD EPYC).", "r²SCAN+rVV10 potentials and edges of a bulk crystal in our DFT code, 2 runs (9 to 12 atoms): 5 to 8 s each on 16 vCPUs (AMD EPYC).", "HSE06 band edges of a bulk crystal in our DFT code, 2 runs (9 to 12 atoms): 8 to 12 s each on 16 vCPUs (AMD EPYC).", "r²SCAN+rVV10 relaxation of a slab in our DFT code, 3 runs (108 to 234 atoms): 159 to 3,176 s each on 16 vCPUs (AMD EPYC, Intel Xeon).", "r²SCAN+rVV10 single point of a slab in our DFT code, 3 runs (108 to 234 atoms): 86 to 480 s each on 16 vCPUs (AMD EPYC, Intel Xeon)."]}